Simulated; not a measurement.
{"property": "how strain changes a point defect's energies", "host": "hexagonal La2O3", "formula": "La2O3", "defect": "Zr on a site of La paired with an interstitial O", "symbol": "Zr_La–O_i", "method": "Plane-wave PAW DFT, in a supercell of 120 sites with one k-point away from Γ, Gaussian smearing of 0.01 eV and no symmetry, at 0 K and without vibrations, dispersion or spin–orbit coupling. Each charge starts from its own lowest site, structure and spin, which a search of many sites, rebonded shapes and random moves had found in r²SCAN and HSE06, without strain and with an older build. HSE06 relaxed the atoms to 0.005 eV/Å without strain, and to 0.01 at each strain of the series. DD-r²SCAN and r²SCAN each moved the atoms again, without strain. Each method has its own lattice and elastic constants, and its cutoff's middle is 510 eV in HSE06, 570 eV in DD-r²SCAN and 570 eV in r²SCAN. DD-r²SCAN is a dielectric-dependent global hybrid on r²SCAN, whose 22.5% of exact exchange is the inverse of r²SCAN's optical permittivity. Each relaxed cell was searched for lower electronic states, with an open shell's net spin held. A strained one starts from the unstrained structure and magnetic order, so another form may come lower under strain. Dipoles come from the stress less the perfect supercell's, averaged over the defect's own symmetry. Charged formation energies have Kumagai and Oba's correction, with r²SCAN's static permittivity and its slope in the strain. Their dipoles take the band edge's own slope, in place of the program's estimated offset.", "known_error": "Against measurements, and as a share of their mean size, HSE06 missed the volumes of 12 dopants in Si, Ge, GaAs and diamond by 20% on average, the pressure shifts of 16 levels in Si, Ge, GaAs and InP by 19%, and the traceless dipoles of 6 defects in Si and diamond by 26%, with every clear sign right. Most of those levels' shifts are largely the band's own. No other host was checked, and so no oxide or nitride.", "definitions": "Strain and stress are positive in tension. The conventional cell's a lies along x and its b in the plane of x and y, and tensors are listed as xx, yy, zz, yz, xz and xy. The elastic dipole is minus the formation energy's slope in the strain, with the atoms' chemical potentials fixed. The relaxation volume is that energy's slope in the pressure, where 1 Å³ is 6.24 meV/GPa. It's the crystal's change of volume at a fixed number of sites. An atom's listed neighbours are only its nearest, and may leave out bonds that are over about a tenth longer. A charged defect's values depend on where its electrons go, and have the Fermi level tied to the valence band's top unless they name the conduction band. Where a strain splits either edge, dipoles and slopes take its mean, while the series takes the highest valence state and the lowest conduction one. In this host two valleys of the valence band's top are nearly level, so its slope is a blend of theirs. Under biaxial strain the crystal is a film on the named plane with a free face, and under uniaxial stress a bar along the named direction with free sides, both by linear elasticity. Slopes are for the printed orientation under each equivalent plane or direction. The series takes at each sign the one that lowers the energy most, as if the defect could turn. Each charge is oriented and turned by itself, so the difference of two charges' printed slopes needn't be a level's. The values hold only for the printed form and its copies under the host's symmetry. Any form on an unlike site or along an unlike bond wasn't strained, though it can lie close in energy and have slopes of the other sign.", "notes": ["By the search it can also take the charge -3, at which it wasn't strained.", "All the methods share a supercell and k-point that needn't have the host's symmetry. Where an unpaired electron has nearly equal orbitals to choose from, that can pick one or turn the dipole."], "host_crystal": {"space_group": "P-3m1", "a_b_c_Å": {"HSE06": [3.919, 3.919, 6.139], "DD-r²SCAN": [3.923, 3.923, 6.111], "r²SCAN": [3.935, 3.935, 6.127]}, "volume_per_atom_Å3": {"HSE06": 16.33, "DD-r²SCAN": 16.29, "r²SCAN": 16.43}, "bulk_modulus_GPa": {"HSE06": 117, "DD-r²SCAN": 121, "r²SCAN": 116}, "elastic_constants_in_HSE06_GPa": {"C11": 215, "C12": 127, "C13": 83, "C14": 35, "C24": -35, "C33": 138, "C44": 63, "C56": 35, "C66": 44}, "band_gap_eV": {"HSE06": 5.28, "DD-r²SCAN": 6.05, "r²SCAN": 4.23}, "gap_under_pressure_meV_per_GPa": {"HSE06": 5.2, "DD-r²SCAN": 3.0, "r²SCAN": 1.8}, "dipole_to_add_per_unit_charge_for_the_conduction_band_in_HSE06_eV": [3.6, 3.6, -1.3, 0.0, 0.0, 0.0]}, "states": [{"charge": 2, "net_spin_μB": 1, "structure_in_HSE06": {"point_group_within_0.04_Å": "1", "in_words": "One Zr has 6 O at 2.04 to 2.33 Å, and lies 0.41 Å from a site of La, which in the perfect crystal has 7 neighbours at a mean 2.53 Å. One O lies between the sites, with 1 O at 1.32 Å, 1 Zr at 2.33 Å, 1 La at 2.57 Å and 2 La at 2.87 to 2.97 Å. The host's other largest moves are O by 0.58 Å, O by 0.39 Å and O by 0.39 Å. The largest moments, in μB, are 0.45 on O, 0.33 on O and 0.11 on O.", "nearest_atoms_Å": ["O -0.25 0.74 0.86", "Zr 0.25 -0.74 -0.86", "O 0.29 1.94 0.98", "O 1.83 0.50 -1.21", "O 0.00 -2.73 -1.22", "O 0.18 -0.70 -2.94", "O -1.56 0.29 -1.12", "O 1.63 -1.54 0.66", "La -2.04 0.40 2.66", "La 2.05 0.46 2.55", "La -1.95 2.74 -0.54"]}, "Bader_charges_and_volumes_in_HSE06": "Zr +2.64 e and 10.9 Å³; O -0.44 e and 10.1 Å³; the perfect host's La +2.13 e and 18.6 Å³; the perfect host's O -1.42 e and 14.8 Å³", "elastic_dipole_eV": {"HSE06": [2.7, 1.6, 6.9, -0.1, -2.8, 1.9], "DD-r²SCAN": [1.4, 0.5, 6.6, 0.2, -3.0, 2.0], "r²SCAN": [0.1, -0.5, 7.1, 0.5, -3.1, 2.1]}, "relaxation_volume_Å3": {"HSE06": 6.9, "DD-r²SCAN": 6.0, "r²SCAN": 6.1}, "relaxation_volume_with_the_Fermi_level_at_the_conduction_band_Å3": {"HSE06": 8.6, "DD-r²SCAN": 7.0, "r²SCAN": 6.7}, "slopes_of_the_formation_energy": {"meV_per_%_of_biaxial_strain": {"(0 0 1)": {"HSE06": 40, "DD-r²SCAN": 63, "r²SCAN": 95}}, "meV_per_%_of_strain_under_uniaxial_stress": {"[1 0 0]": {"HSE06": -4, "DD-r²SCAN": 7, "r²SCAN": 18}, "[1 1 0]": {"HSE06": -37, "DD-r²SCAN": -34, "r²SCAN": -33}, "[0 1 0]": {"HSE06": 61, "DD-r²SCAN": 64, "r²SCAN": 70}}}}, {"charge": 1, "net_spin_μB": 0, "structure_in_HSE06": {"point_group_within_0.1_Å": "1", "in_words": "One Zr has 6 O at 2.06 to 2.27 Å, and lies 0.40 Å from a site of La, which in the perfect crystal has 7 neighbours at a mean 2.53 Å. One O lies between the sites, with 1 O at 1.43 Å, 1 Zr at 2.27 Å and 2 La at 2.50 to 2.54 Å. The host's other largest moves are O by 0.58 Å, O by 0.53 Å and O by 0.42 Å.", "nearest_atoms_Å": ["O -0.71 0.57 -0.67", "Zr 0.71 -0.58 0.68", "O -1.78 0.12 -1.50", "O 0.65 1.42 1.20", "O 2.31 -1.84 1.03", "O -1.03 -1.71 0.89", "O 0.65 -0.69 2.77", "O 2.17 0.18 -0.84", "La -1.36 2.71 0.44", "La 0.57 1.46 -2.67"]}, "Bader_charges_and_volumes_in_HSE06": "Zr +2.65 e and 11.0 Å³; O -0.77 e and 10.9 Å³", "elastic_dipole_eV": {"HSE06": [-1.1, 1.4, 4.4, 4.3, 3.6, 1.1], "DD-r²SCAN": [-2.2, 0.5, 4.1, 4.4, 3.9, 0.9], "r²SCAN": [-2.1, 0.6, 4.7, 4.1, 3.7, 0.6]}, "relaxation_volume_Å3": {"HSE06": 3.7, "DD-r²SCAN": 3.1, "r²SCAN": 3.7}, "relaxation_volume_with_the_Fermi_level_at_the_conduction_band_Å3": {"HSE06": 4.6, "DD-r²SCAN": 3.6, "r²SCAN": 4.0}, "slopes_of_the_formation_energy": {"meV_per_%_of_biaxial_strain": {"(0 0 1)": {"HSE06": 50, "DD-r²SCAN": 68, "r²SCAN": 75}}, "meV_per_%_of_strain_under_uniaxial_stress": {"[1 0 0]": {"HSE06": 69, "DD-r²SCAN": 70, "r²SCAN": 69}, "[1 1 0]": {"HSE06": -8, "DD-r²SCAN": 0, "r²SCAN": 5}, "[0 1 0]": {"HSE06": -35, "DD-r²SCAN": -31, "r²SCAN": -30}}}}, {"charge": -1, "net_spin_μB": 0, "structure_in_HSE06": {"point_group_within_0.1_Å": "3m", "in_words": "One Zr has 4 O at 1.93 to 2.04 Å and 1 O at 2.23 Å, and lies 0.29 Å from a site of La, which in the perfect crystal has 7 neighbours at a mean 2.53 Å. One O lies between the sites, with 1 Zr at 1.93 Å and 3 La at 2.53 to 2.54 Å. The host's other largest moves are O by 0.54 Å, O by 0.52 Å, O by 0.52 Å and O by 0.36 Å.", "nearest_atoms_Å": ["Zr 0.00 0.00 -0.97", "O 0.00 0.00 0.97", "O 1.74 1.00 -1.28", "O -1.74 1.00 -1.28", "O 0.00 -2.01 -1.28", "O 0.00 0.00 -3.20", "O 0.00 0.01 3.38", "La 1.86 1.07 2.32", "La 0.00 -2.14 2.32", "La -1.86 1.07 2.32", "O 2.41 -1.40 0.80", "O -2.41 -1.40 0.80", "O 0.00 2.79 0.79"]}, "Bader_charges_and_volumes_in_HSE06": "Zr +2.61 e and 11.0 Å³; O -1.35 e and 12.3 Å³", "elastic_dipole_eV": {"HSE06": [1.9, 1.9, 8.2, 0.0, 0.0, 0.0], "DD-r²SCAN": [1.4, 1.4, 8.0, 0.0, 0.0, 0.0], "r²SCAN": [2.0, 2.0, 7.4, 0.0, 0.0, 0.0]}, "relaxation_volume_Å3": {"HSE06": 7.9, "DD-r²SCAN": 7.4, "r²SCAN": 7.5}, "relaxation_volume_with_the_Fermi_level_at_the_conduction_band_Å3": {"HSE06": 7.1, "DD-r²SCAN": 6.9, "r²SCAN": 7.2}, "slopes_of_the_formation_energy": {"meV_per_%_of_biaxial_strain": {"(0 0 1)": {"HSE06": 61, "DD-r²SCAN": 74, "r²SCAN": 55}}, "meV_per_%_of_strain_under_uniaxial_stress": {"[1 0 0], [1 1 0], [0 1 0]": {"HSE06": 10, "DD-r²SCAN": 14, "r²SCAN": 11}}}}], "levels": [{"transition": "(+2/+1)", "notes": ["In r²SCAN it lies outside the gap."], "above_the_valence_band_eV": {"HSE06": 0.53, "DD-r²SCAN": 0.92, "r²SCAN": -0.04}, "growth_of_its_distance_from_the_valence_band_meV_per_GPa": {"HSE06": -20, "DD-r²SCAN": -18, "r²SCAN": -15}, "growth_of_its_distance_from_the_conduction_band_meV_per_GPa": {"HSE06": 25, "DD-r²SCAN": 21, "r²SCAN": 17}}, {"transition": "(+1/-1)", "above_the_valence_band_eV": {"HSE06": 1.92, "DD-r²SCAN": 2.31, "r²SCAN": 1.13}, "growth_of_its_distance_from_the_valence_band_meV_per_GPa": {"HSE06": 13, "DD-r²SCAN": 14, "r²SCAN": 12}, "growth_of_its_distance_from_the_conduction_band_meV_per_GPa": {"HSE06": -8, "DD-r²SCAN": -11, "r²SCAN": -10}}], "agreement_of_the_methods": "Each of the defect's volumes and slopes has 3 methods. Of the 20 that aren't close to zero, they differ on the sign of 2 (the uniaxial slope for the charge +2 on [1 0 0] and the uniaxial slope for the charge +1 on [1 1 0]), and their range is a median 22% of the largest size. They agree on the order of the charges' volumes.", "series_in_HSE06": {"hydrostatic_pressure": {"volume_change_%": [-1.5, 0.0, 1.5], "pressure_GPa": [1.81, 0.0, -1.7], "band_gap_eV": [5.284, 5.28, 5.272], "charge_+2": {"change_in_formation_energy_meV": [76, 0, -84], "the_same_at_the_conduction_band_meV": [85, 0, -99], "mean_distance_from_Zr_to_its_5_nearest_O_Å": [2.092, 2.093, 2.094], "mean_distance_from_O_to_its_1_nearest_O_Å": [1.318, 1.318, 1.319]}, "charge_+1": {"change_in_formation_energy_meV": [41, 0, -45], "the_same_at_the_conduction_band_meV": [45, 0, -53], "mean_distance_from_Zr_to_its_6_nearest_O_Å": [2.132, 2.136, 2.141], "mean_distance_from_O_to_its_1_nearest_O_Å": [1.426, 1.43, 1.433]}, "charge_-1": {"change_in_formation_energy_meV": [84, 0, -84], "mean_distance_from_Zr_to_its_4_nearest_O_Å": [2.006, 2.009, 2.013], "mean_distance_from_O_to_its_1_nearest_Zr_Å": [1.926, 1.932, 1.938]}, "(+2/+1)_above_the_valence_band_eV": [0.497, 0.532, 0.571], "(+1/-1)_above_the_valence_band_eV": [1.944, 1.922, 1.903]}, "biaxial_strain_on_(0 0 1)": {"strain_%": [-2.0, -1.0, 0.0, 1.0, 2.0], "stress_GPa": [-5.24, -2.52, 0.0, 2.3, 4.39], "volume_change_per_unit_strain": 0.79, "band_gap_eV": [5.377, 5.353, 5.28, 5.163, 5.05], "rise_of_the_valence_top_beyond_its_mean_slope_meV": [62, 15, 0, 29, 56], "charge_+2": {"change_in_formation_energy_meV": [5, -20, 0, 85, 134], "the_same_at_the_conduction_band_meV": [199, 127, 0, -148, -325], "mean_distance_from_Zr_to_its_5_nearest_O_Å": [2.089, 2.091, 2.093, 2.095, 2.095], "mean_distance_from_O_to_its_1_nearest_O_Å": [1.321, 1.32, 1.318, 1.317, 1.316]}, "charge_+1": {"change_in_formation_energy_meV": [-76, -46, 0, 69, 105], "the_same_at_the_conduction_band_meV": [21, 28, 0, -47, -124], "mean_distance_from_Zr_to_its_6_nearest_O_Å": [2.131, 2.134, 2.136, 2.139, 2.141], "mean_distance_from_O_to_its_1_nearest_O_Å": [1.426, 1.428, 1.43, 1.432, 1.434]}, "charge_-1": {"change_in_formation_energy_meV": [-204, -82, 0, 28, 45], "mean_distance_from_Zr_to_its_4_nearest_O_Å": [1.997, 2.004, 2.009, 2.014, 2.018], "mean_distance_from_O_to_its_1_nearest_Zr_Å": [1.937, 1.934, 1.932, 1.929, 1.926]}, "(+2/+1)_above_the_valence_band_eV": [0.451, 0.507, 0.532, 0.517, 0.504], "(+1/-1)_above_the_valence_band_eV": [1.858, 1.904, 1.922, 1.901, 1.892]}, "uniaxial_stress_along_[1 0 0]_unless_another_is_named": {"strain_%": [-1.0, 0.0, 1.0], "stress_GPa": [-0.83, 0.0, 0.81], "volume_change_per_unit_strain": 0.13, "band_gap_eV": [5.257, 5.28, 5.249], "rise_of_the_valence_top_beyond_its_mean_slope_meV": [35, 0, 14], "charge_+2": {"direction": ["[0 1 0]", null, "[1 1 0]"], "change_in_formation_energy_meV": [11, 0, -9], "the_same_at_the_conduction_band_meV": [-34, 0, -70], "mean_distance_from_Zr_to_its_5_nearest_O_Å": [2.091, 2.093, 2.092], "mean_distance_from_O_to_its_1_nearest_O_Å": [1.319, 1.318, 1.32]}, "charge_+1": {"direction": ["[1 0 0]", null, "[0 1 0]"], "change_in_formation_energy_meV": [-37, 0, -25], "the_same_at_the_conduction_band_meV": [-59, 0, -55], "mean_distance_from_Zr_to_its_6_nearest_O_Å": [2.134, 2.136, 2.137], "mean_distance_from_O_to_its_1_nearest_O_Å": [1.429, 1.43, 1.432]}, "charge_-1": {"change_in_formation_energy_meV": [-54, 0, -9], "mean_distance_from_Zr_to_its_4_nearest_O_Å": [2.009, 2.009, 2.011], "mean_distance_from_O_to_its_1_nearest_Zr_Å": [1.933, 1.932, 1.931]}, "(+2/+1)_above_the_valence_band_eV": [0.485, 0.532, 0.517], "(+1/-1)_above_the_valence_band_eV": [1.914, 1.922, 1.93]}}, "run_times": ["HSE06 relaxation and search for lower states of the perfect supercell, in the DFT code (120 atoms): 48 s on one H200.", "HSE06 relaxation and search for lower states, in the DFT code, 3 runs (121 atoms): 31 to 44 s each on one H100.", "HSE06 relaxations and searches for lower states under strain of the perfect supercell, in the DFT code, 5 runs (120 atoms): 47 to 87 s each on one H200.", "HSE06 relaxations and searches for lower states under strain, in the DFT code, 3 runs (121 atoms): 191 to 263 s each on one H100.", "DD-r²SCAN relaxation and search for lower states of the perfect supercell, in the DFT code (120 atoms): 39 s on one H200.", "DD-r²SCAN relaxation and search for lower states, in the DFT code, 3 runs (121 atoms): 42 to 55 s each on one H100.", "r²SCAN relaxation and search for lower states of the perfect supercell, in the DFT code (120 atoms): 177 s on 8 vCPUs (AMD EPYC).", "r²SCAN relaxation and search for lower states, in the DFT code, 3 runs (121 atoms): 314 to 636 s each on 8 vCPUs (AMD EPYC 9755)."]}